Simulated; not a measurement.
{"formula": "Ta2Mo9", "space_group": "C2/m", "property": "orbital make-up of the electronic states", "method": {"name": "r²SCAN, with Löwdin's projections of the states", "program": "our DFT code", "known_error": "In our tests on 61 crystals, our DFT code and VASP agreed within 0.05 eV on a centre and 1 point on a share nine times in ten, but another choice of orbitals often changes a share by 10 to 60% of itself, and typically moves a centre by 0.1 eV, or by 0.3 for an early metal's d and 0.7 for a metal's p."}, "notes": ["Our DFT code projects the states on free atoms' orbitals, made orthogonal by Löwdin's method, and our own script averages over energy, so counts and shares are approximate.", "A shell's centre is the mean energy of the middle 80% of its filled states, over all its element's atoms, and its marks are the means around their 10% and 90% points. Its count includes its share of the bonds, so a formally empty shell has one too.", "Energies are from the Fermi level, and states are counted down to −17 eV. A shell may have gaps between its marks, so its centre is a mean and needn't be a level. Weight in a distant band can pull a mark far out, and the centre too.", "Densities of states are of both spins, and are converged to about 5%, except beside narrow peaks and in dips. Those at the Fermi level are averaged over about 0.1 eV, so beside a steep edge they take in its tail.", "The rest of the states lies in shells that aren't named, such as most elements' outer s, or in no orbital, as between the atoms. Most metals' empty p shells aren't projected on, so their neighbours' counts and shares take in part of that weight.", "These states are calculated without spin–orbit coupling, which would split Ta 5d."], "structure": {"cell": {"a": 16.2, "b": 3.173, "c": 7.097, "beta": 105.18}, "sites": [["Ta", "4i", 0.0909, 0, 0.4552], ["Mo", "2a", 0, 0, 0], ["Mo", "4i", 0.1815, 0, 0.9098], ["Mo", "4i", 0.2708, 0, 0.3609], ["Mo", "4i", 0.3619, 0, 0.8205], ["Mo", "4i", 0.4535, 0, 0.2658]], "relaxed_in": "r²SCAN", "starting_structure": "a guess, made by putting other elements into another crystal's structure, and relaxing or resizing it with learned potentials"}, "values": {"filled_shells": {"Ta 5d": {"electrons_per_atom": 3.9, "centre_eV": -2.55, "lower_mark_eV": -4.5, "upper_mark_eV": -0.9}, "Mo 4d": {"electrons_per_atom": 5.2, "centre_eV": -2.71, "lower_mark_eV": -4.5, "upper_mark_eV": -1.0}}, "states_at_the_fermi_level_per_eV_per_atom": 0.47, "mean_states_per_eV_per_atom_in_ranges_from_the_fermi_level": {"−1.5 to 0 eV": 0.84, "−0.3 to 0 eV": 0.47, "0 to 0.3 eV": 0.45, "0 to 1.5 eV": 0.73}, "shares_at_the_fermi_level_percent": {"Mo 4d": 71, "Ta 5d": 13, "the rest": 16}, "states_at_the_fermi_level_per_eV_per_atom_of_its_element": {"Ta 5d": 0.33, "Mo 4d": 0.41}}, "ground_state": {"method": "r²SCAN", "program": "our DFT code", "energy_above_hull_meV_per_atom": 1, "magnetic_order": "none"}, "notes_on_the_results": {"notes": ["Within 1.5 eV of the Fermi level the density of states, per eV and atom and averaged over about 0.1 eV, is highest (1.74) at −1.45 eV. Within 1.5 eV of the Fermi level it is lowest (0.44) at +0.15 eV."]}, "run_times": {"this_property": ["Our DFT code, r²SCAN single point with density of states (11 atoms, 605 k-points, 4,410-point k-mesh for the density of states): 64 s on 16 vCPUs (AMD EPYC)."]}}